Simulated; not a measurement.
{"material": "Pa-3 MgSe₂(100) on Fm-3m PbTe(100)", "family": "junctions of semiconductors and insulators", "design": {"substrate": "PbTe", "film": "MgSe2", "fit": 1}, "method": "One abrupt interface between two stoichiometric slabs in vacuum, at 0 K, with the film strained to the substrate. Indices are on the axes of each space group's standard setting. Each crystal was relaxed beforehand in r²SCAN+rVV10 in VASP. The learned potential PET-MAD ranked its faces and endings, and with D3 chose the arrangement, and but for magnetic metals and some other magnets set the film's thinning and inner displacements and each slab's far face, which DFT holds as they are. r²SCAN+rVV10 in our DFT code (PAW, 480 eV, dipole correction) relaxed up to 6 Å on each side of the interface, and the same atoms of each slab alone, for up to three pairs of endings. The values are those of the pair with the highest work of separation less the cost of its two cuts, which is the potential's less what the bare slabs gain in DFT. Band edges are those of the unstrained bulk crystals in HSE06, plus any spin–orbit shift, lined up by the atoms' potentials in each slab's middle, and followed to the interface along any field there. The spin–orbit shifts of PbTe are HSE06's own, on that build. They're how far the whole zone's edges move, against the mean potential, when the coupling is turned on. The spin–orbit shifts of MgSe₂ are from r²SCAN in VASP.", "check_against_measurements": {"summary": "The valence offsets were compared with published measurements on 103 pairs, whatever face was measured, and the conduction offsets on 40, many of them derived from measured gaps. They were 0.91 and 0.93 eV off (root mean square). Half of the valence offsets were within 0.38 eV, but 19 missed by over 1 eV, and the worst by 3.9 eV. Sorted afterwards, those with a face that is said to be made neutral by a partly filled plane, or with a warning of a field, did no better than predicting no change, and those with a gap of over 6 eV were about 1.2 eV off. The work and the dipole are unchecked. About a fifth of the library was added after this comparison: most of its magnets, ordered alloys and semimetals, every crystal of over 24 atoms, and those with Pr, Nd or a noble gas.", "properties": {"valence offset": {"bar": "missed, with a mean error in a change of 0.92 eV, against a bar of 0.35 and 1.76 for predicting no change", "least_change_taken_as_resolved": "0.95 eV"}, "conduction offset": {"bar": "missed, with a mean error in a change of 0.70 eV, against a bar of 0.35 and 1.42 for predicting no change", "least_change_taken_as_resolved": "0.95 eV"}}}, "known_limit": "Our DFT code often warns that a k-mesh, which is shifted off Γ, lacks the crystal's symmetry. For 107 bulk crystals with that warning, the HSE06 gaps were within 0.1 eV of VASP's. Its effect on the slabs is untested.", "warnings": ["Nothing tests how far the two crystals would react in time, or whether this interface could be grown. Other faces, endings or oxygen contents can give very different values."], "caution": "Some of these results are doubtful; see the notes after them.", "substrate": {"formula": "PbTe", "space_group": "Fm-3m", "lattice_lengths_A": [6.508, 6.508, 6.508], "face": "(100)", "cells_in_the_ending": 1, "outer_planes_before_relaxing": "PbTe, PbTe at 3.3 Å", "on_the_relaxed_bare_face": "each element's outermost atom lies at a depth of 0.0 Å for Te and 0.2 Å for Pb", "hse06_gap_eV": 0.2, "r2scan_rvv10_gap_without_spin_orbit_coupling_eV": 1.03, "spin_orbit_coupling_included": true, "bare_ionisation_energy_eV": 4.7, "bare_electron_affinity_eV": 4.5}, "film": {"formula": "MgSe2", "space_group": "Pa-3", "lattice_lengths_A": [6.441, 6.441, 6.441], "face": "(100)", "cells_in_the_ending": 1, "outer_planes_before_relaxing": "Se₂, Mg₂ at 0.7 Å, Se₂ at 1.4 Å", "on_the_relaxed_bare_face": "each element's outermost atom lies at a depth of 0.0 Å for Se and 0.9 Å for Mg", "note": "The lattice lengths are the unstrained crystal's, and the bare levels the strained film's.", "hse06_gap_eV": 2.62, "r2scan_rvv10_gap_without_spin_orbit_coupling_eV": 2.09, "spin_orbit_coupling_included": true, "bare_ionisation_energy_eV": 5.95, "bare_electron_affinity_eV": 3.33}, "fit": "1 cell of MgSe₂(100) on 2 of PbTe(100), with [001] along [001], in 42.4 Å² and 64 atoms; the film is strained by +1.0% and +1.0% in the plane and −0.4% along its normal", "values": {"valence_offset_eV": -0.91, "conduction_offset_eV": 1.52, "work_of_separation_J_per_m2": 0.63, "shortest_distance_across_A": 2.96, "interface_dipole_eV": 0.34, "alignment": "straddling (type I), with the lower conduction edge in PbTe and the higher valence edge in PbTe"}, "standard_errors": {}, "definitions": {"valence_offset_eV": "The film's valence edge less the substrate's.", "conduction_offset_eV": "The film's conduction edge less the substrate's.", "work_of_separation_J_per_m2": "The energy to part the interface into two relaxed slabs, with the film still strained.", "shortest_distance_across_A": "The shortest distance between an atom of the substrate and one of the film.", "interface_dipole_eV": "How far joining raises the film's levels against the substrate's, from where a common vacuum level puts them."}, "search": ["the learned potential PET-MAD, with D3's dispersion, relaxed 32 placings, and has a work of separation of 0.65 J/m² for this one", "PbTe ends, before relaxing and in one cell of its face, in PbTe, PbTe at 3.3 Å", "MgSe₂ ends, before relaxing and in one cell of its face, in Se₂, Mg₂ at 0.7 Å, Se₂ at 1.4 Å"], "other_endings": [], "bonding": "shortest distance across 2.96 Å (Se–Pb, the film's atom first); contacts within 1.17 times their covalent radii and 0.7 Å of both atoms' shortest: Se–Pb 4.7 per nm² at 2.96 Å, Mg–Te 4.7 per nm² at 3.20 Å", "structure": {"cell_A": [[4.602, 4.602, 0.0], [-4.602, 4.602, 0.0], [0.0, 0.0, 53.76]], "symbols": "Pb Te Pb Te Pb Te Pb Te Pb Te Pb Te Pb Te Pb Te Pb Te Pb Te Pb Te Pb Te Pb Te Pb Te Se Se Mg Mg Se Se Se Se Mg Mg Se Se Se Se Mg Mg Se Se Se Se Mg Mg Se Se Se Se Mg Mg Se Se Se Se Mg Mg Se Se", "substrate_atoms": 28, "positions_from_the_learned_potential_A": [[-0.01, 0.01, 7.22], [2.3, 2.3, 7.07], [-2.3, 6.9, 10.19], [-0.0, 9.2, 10.29], [0.0, 0.0, 13.59], [2.3, 2.3, 13.59], [2.3, 2.3, 16.84], [0.0, 0.0, 16.84], [0.0, 0.0, 20.09], [2.3, 2.3, 20.09], [-2.25, 6.88, 23.42], [-4.6, 4.6, 23.24], [0.01, 0.02, 26.51], [-2.13, 6.88, 26.8], [-0.01, 4.61, 7.22], [2.3, 6.9, 7.07], [-2.3, 2.3, 10.19], [-0.0, 4.6, 10.29], [0.0, 4.6, 13.59], [2.3, 6.9, 13.59], [2.3, 6.9, 16.84], [0.0, 4.6, 16.84], [0.0, 4.6, 20.09], [2.3, 6.9, 20.09], [-2.32, 2.34, 23.42], [0.01, 4.59, 23.24], [0.03, 4.61, 26.51], [-2.32, 2.48, 26.81], [-1.51, 6.66, 46.69], [-2.54, 3.08, 46.69], [-0.37, 4.4, 45.78], [-0.2, 8.83, 45.78], [1.07, 2.04, 45.4], [2.05, 5.66, 45.4], [-0.32, 7.88, 43.36], [-1.33, 4.28, 43.37], [1.99, 6.55, 42.78], [1.95, 2.0, 42.78], [-0.31, 0.67, 42.06], [0.66, 4.29, 42.06], [-1.64, 6.59, 40.21], [-2.61, 2.97, 40.21], [-0.32, 4.29, 39.53], [4.29, 4.29, 39.53], [1.01, 1.99, 38.85], [1.98, 5.61, 38.85], [-0.32, 7.92, 37.01], [-1.29, 4.29, 37.0], [1.98, 6.59, 36.33], [1.98, 1.99, 36.33], [-0.31, 0.67, 35.65], [0.66, 4.29, 35.64], [-1.63, 6.6, 33.81], [-2.62, 2.97, 33.81], [-0.32, 4.29, 33.15], [4.28, 4.29, 33.16], [1.01, 1.98, 32.44], [1.98, 5.62, 32.44], [-0.28, 7.88, 30.6], [-1.32, 4.32, 30.6], [2.01, 6.61, 29.94], [2.0, 2.01, 29.94], [-0.3, 0.69, 29.34], [0.69, 4.3, 29.34]], "relaxed_positions_A": [[-0.01, 0.01, 7.22], [2.3, 2.3, 7.07], [-2.3, 6.9, 10.19], [-0.0, 9.2, 10.29], [0.0, 0.0, 13.59], [2.3, 2.3, 13.59], [2.3, 2.3, 16.84], [0.0, 0.0, 16.84], [0.0, 0.0, 20.09], [2.3, 2.3, 20.09], [-2.28, 6.88, 23.38], [-4.59, 4.62, 23.27], [-0.03, -0.0, 26.5], [-2.19, 6.88, 26.77], [-0.01, 4.61, 7.22], [2.3, 6.9, 7.07], [-2.3, 2.3, 10.19], [-0.0, 4.6, 10.29], [0.0, 4.6, 13.59], [2.3, 6.9, 13.59], [2.3, 6.9, 16.84], [0.0, 4.6, 16.84], [0.0, 4.6, 20.09], [2.3, 6.9, 20.09], [-2.32, 2.32, 23.38], [0.03, 4.61, 23.27], [-0.0, 4.57, 26.5], [-2.32, 2.41, 26.77], [-1.51, 6.66, 46.73], [-2.54, 3.08, 46.72], [-0.37, 4.39, 45.82], [-0.2, 8.83, 45.82], [1.07, 2.04, 45.44], [2.05, 5.66, 45.44], [-0.32, 7.88, 43.4], [-1.33, 4.28, 43.4], [1.99, 6.55, 42.81], [1.95, 1.99, 42.82], [-0.31, 0.66, 42.1], [0.66, 4.28, 42.09], [-1.64, 6.59, 40.25], [-2.61, 2.97, 40.25], [-0.32, 4.29, 39.57], [4.29, 4.29, 39.57], [1.01, 1.99, 38.89], [1.98, 5.61, 38.89], [-0.32, 7.91, 37.04], [-1.29, 4.29, 37.04], [1.98, 6.59, 36.36], [1.98, 1.99, 36.36], [-0.31, 0.66, 35.68], [0.66, 4.28, 35.68], [-1.64, 6.59, 33.84], [-2.61, 2.97, 33.84], [-0.32, 4.29, 33.17], [4.29, 4.29, 33.17], [1.02, 1.99, 32.47], [1.98, 5.62, 32.47], [-0.28, 7.89, 30.61], [-1.32, 4.32, 30.61], [2.01, 6.62, 29.94], [2.01, 2.02, 29.94], [-0.29, 0.71, 29.36], [0.7, 4.31, 29.37]], "largest_force_eV_per_A": 0.074}, "notes_on_the_results": {"warnings": ["Spin–orbit coupling may close or invert PbTe's gap, so its edges may be out by a few tenths of an eV.", "The comparison with measurements had no search of the whole zone, and took every spin–orbit shift from r²SCAN, so it doesn't test how the edges of PbTe and MgSe₂ are found here."]}, "run_times": ["structure search with the learned potential PET-MAD and D3 (64 atoms): 135 s on 16 vCPUs (AMD EPYC).", "r²SCAN+rVV10 potentials and edges of a bulk crystal in our DFT code, 2 runs (2 to 12 atoms): 8 to 12 s each on 16 vCPUs (Intel Xeon).", "HSE06 band edges of a bulk crystal in our DFT code, 2 runs (2 to 12 atoms): 7 to 14 s each on 16 vCPUs (AMD EPYC).", "r²SCAN+rVV10 relaxation of a slab in our DFT code, 3 runs (28 to 64 atoms): 28 to 199 s each on 16 vCPUs (AMD EPYC).", "r²SCAN+rVV10 single point of a slab in our DFT code, 3 runs (28 to 64 atoms): 14 to 63 s each on 16 vCPUs (AMD EPYC, Intel Xeon).", "HSE06 band edges of PbTe, at listed points and over the zone, in our DFT code (2 atoms): 8 s on 16 vCPUs (AMD EPYC).", "HSE06 band edges of PbTe over the zone, without and with spin–orbit coupling, each started from r²SCAN, in our DFT code (2 atoms): 23 s on 16 vCPUs (Intel Xeon).", "HSE06 band edges of MgSe₂, at listed points and over the zone, in our DFT code (12 atoms): 19 s on 16 vCPUs (Intel Xeon)."]}